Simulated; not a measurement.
{"series": "On Rh(111) with an adatom, one Rh atom takes 1 of an anionic ligand", "what_changes": "the ligand", "about": "These values are gathered from the members' own records, and the series may have further members that aren't given here. A pair of members is compared in the methods that have both. The methods disagree on it if two put it in opposite orders, each by more than any stated margin, and it's otherwise too close to tell if one is within that margin. Signs are counted likewise. A percentage is null where the mean size is within the margin. Agreement between methods doesn't show that they're right.", "quantities": [{"quantity": "the energy to take up the last ligand from its acid, in eV", "methods_and_checks": ["A model of a step in thermal atomic layer etching. Materials and reagents are varied systematically, so this pair needn't be a known or workable etch. Each value is the energy of its equation's right side less the left, so a large positive one is a very unfavourable step. What isn't in square brackets is a gas. Each gas is the one written molecule, though some would condense or form dimers, as those of Al and Ga do strongly. Plane-wave PAW DFT, with no zero-point terms. Learned potentials proposed the structures, r²SCAN+rVV10 converged them, and any other method is a single point on those. RPBE has no dispersion term, so can put a state that dispersion binds, as it does a large adsorbed molecule, far too high. This sort of step hasn't been checked against measurements on surfaces."], "members": [{"member": "HCOO", "note": "[surface] + HCOOH → [Rh with 1 HCOO] + 0.5 H₂. Its own record lists a doubt.", "r²SCAN+rVV10": -1.41, "rev-vdW-DF2": -1.24, "RPBE": -0.55}, {"member": "acac", "note": "[surface] + Hacac → [Rh with 1 acac] + 0.5 H₂. A ligand's carbon atoms bond to the terrace. acac is acetylacetonate. Its own record lists a doubt.", "r²SCAN+rVV10": -1.72, "rev-vdW-DF2": -1.4, "RPBE": 0.12}, {"member": "hfac", "note": "[surface] + Hhfac → [Rh with 1 hfac] + 0.5 H₂. A ligand's carbon atoms bond to the terrace. hfac is hexafluoroacetylacetonate. Its own record lists a doubt.", "r²SCAN+rVV10": -2.08, "rev-vdW-DF2": -1.48, "RPBE": 0.68}], "agreement": {"margin": 0.03, "all methods but RPBE": {"on_each_member's_sign": {"agree": 3, "disagree": 0}, "on_each_pair's_order": {"agree": 3, "disagree": 0}}, "all methods": {"on_each_member's_sign": {"agree": 1, "disagree": 2}, "on_each_pair's_order": {"agree": 0, "disagree": 3}}, "rev-vdW-DF2 against r²SCAN+rVV10": {"on_each_member's_sign": {"agree": 3, "disagree": 0}, "on_each_pair's_order": {"agree": 3, "disagree": 0}, "mean_difference": 0.363, "mean_absolute_difference_as_percent_of_the_mean_size": 20.9, "mean_absolute_difference_in_changes_between_members_as_percent_of_their_mean_size": 64.2}, "RPBE against r²SCAN+rVV10": {"on_each_member's_sign": {"agree": 1, "disagree": 2}, "on_each_pair's_order": {"agree": 0, "disagree": 3}, "mean_difference": 1.82, "mean_absolute_difference_as_percent_of_the_mean_size": 104.8, "mean_absolute_difference_in_changes_between_members_as_percent_of_their_mean_size": 283.6}}}, {"quantity": "the energy for the atom to leave with its ligands, in eV", "methods_and_checks": ["A model of a step in thermal atomic layer etching. Materials and reagents are varied systematically, so this pair needn't be a known or workable etch. Each value is the energy of its equation's right side less the left, so a large positive one is a very unfavourable step. What isn't in square brackets is a gas. Each gas is the one written molecule, though some would condense or form dimers, as those of Al and Ga do strongly. Plane-wave PAW DFT, with no zero-point terms. Learned potentials proposed the structures, r²SCAN+rVV10 converged them, and any other method is a single point on those. RPBE has no dispersion term, so can put a state that dispersion binds, as it does a large adsorbed molecule, far too high. This sort of step hasn't been checked against measurements on surfaces."], "members": [{"member": "HCOO", "note": "[Rh with 1 HCOO] → [flat surface] + Rh(HCOO). Its own record lists a doubt.", "r²SCAN+rVV10": 4.47, "rev-vdW-DF2": 4.55, "RPBE": 3.31}, {"member": "acac", "note": "[Rh with 1 acac] → [flat surface] + Rh(acac). A ligand's carbon atoms bond to the terrace. In r²SCAN+rVV10 another spin of Rh(acac) lies within 0.3 eV, which the other methods didn't calculate and may prefer. Its own record lists a doubt.", "r²SCAN+rVV10": 4.37, "rev-vdW-DF2": 3.85, "RPBE": 2.05}, {"member": "hfac", "note": "[Rh with 1 hfac] → [flat surface] + Rh(hfac). A ligand's carbon atoms bond to the terrace. In r²SCAN+rVV10 another spin of Rh(hfac) lies within 0.3 eV, which the other methods didn't calculate and may prefer. Its own record lists a doubt.", "r²SCAN+rVV10": 4.49, "rev-vdW-DF2": 3.71, "RPBE": 1.3}], "agreement": {"margin": 0.03, "all methods but RPBE": {"on_each_member's_sign": {"agree": 3, "disagree": 0}, "on_each_pair's_order": {"agree": 1, "disagree": 1, "too_close_to_tell": 1}}, "all methods": {"on_each_member's_sign": {"agree": 3, "disagree": 0}, "on_each_pair's_order": {"agree": 1, "disagree": 1, "too_close_to_tell": 1}}, "rev-vdW-DF2 against r²SCAN+rVV10": {"on_each_member's_sign": {"agree": 3, "disagree": 0}, "on_each_pair's_order": {"agree": 1, "disagree": 1, "too_close_to_tell": 1}, "mean_difference": -0.407, "mean_absolute_difference_as_percent_of_the_mean_size": 10.4, "mean_absolute_difference_in_changes_between_members_as_percent_of_their_mean_size": 716.7}, "RPBE against r²SCAN+rVV10": {"on_each_member's_sign": {"agree": 3, "disagree": 0}, "on_each_pair's_order": {"agree": 1, "disagree": 1, "too_close_to_tell": 1}, "mean_difference": -2.22, "mean_absolute_difference_as_percent_of_the_mean_size": 50.0, "mean_absolute_difference_in_changes_between_members_as_percent_of_their_mean_size": 1691.7}}}, {"quantity": "the energy of the whole removal from this site, in eV", "methods_and_checks": ["A model of a step in thermal atomic layer etching. Materials and reagents are varied systematically, so this pair needn't be a known or workable etch. Each value is the energy of its equation's right side less the left, so a large positive one is a very unfavourable step. What isn't in square brackets is a gas. Each gas is the one written molecule, though some would condense or form dimers, as those of Al and Ga do strongly. Plane-wave PAW DFT, with no zero-point terms. Learned potentials proposed the structures, r²SCAN+rVV10 converged them, and any other method is a single point on those. RPBE has no dispersion term, so can put a state that dispersion binds, as it does a large adsorbed molecule, far too high. This sort of step hasn't been checked against measurements on surfaces."], "members": [{"member": "HCOO", "note": "[surface] + HCOOH → [flat surface] + Rh(HCOO) + 0.5 H₂. Its own record lists a doubt.", "r²SCAN+rVV10": 3.07, "rev-vdW-DF2": 3.31, "RPBE": 2.76}, {"member": "acac", "note": "[surface] + Hacac → [flat surface] + Rh(acac) + 0.5 H₂. In r²SCAN+rVV10 another spin of Rh(acac) lies within 0.3 eV, which the other methods didn't calculate and may prefer. Its own record lists a doubt.", "r²SCAN+rVV10": 2.65, "rev-vdW-DF2": 2.45, "RPBE": 2.17}, {"member": "hfac", "note": "[surface] + Hhfac → [flat surface] + Rh(hfac) + 0.5 H₂. In r²SCAN+rVV10 another spin of Rh(hfac) lies within 0.3 eV, which the other methods didn't calculate and may prefer. Its own record lists a doubt.", "r²SCAN+rVV10": 2.42, "rev-vdW-DF2": 2.23, "RPBE": 1.97}], "agreement": {"margin": 0.03, "all methods but RPBE": {"on_each_member's_sign": {"agree": 3, "disagree": 0}, "on_each_pair's_order": {"agree": 3, "disagree": 0}}, "all methods": {"on_each_member's_sign": {"agree": 3, "disagree": 0}, "on_each_pair's_order": {"agree": 3, "disagree": 0}}, "rev-vdW-DF2 against r²SCAN+rVV10": {"on_each_member's_sign": {"agree": 3, "disagree": 0}, "on_each_pair's_order": {"agree": 3, "disagree": 0}, "mean_difference": -0.05, "mean_absolute_difference_as_percent_of_the_mean_size": 7.7, "mean_absolute_difference_in_changes_between_members_as_percent_of_their_mean_size": 67.7}, "RPBE against r²SCAN+rVV10": {"on_each_member's_sign": {"agree": 3, "disagree": 0}, "on_each_pair's_order": {"agree": 3, "disagree": 0}, "mean_difference": -0.413, "mean_absolute_difference_as_percent_of_the_mean_size": 15.2, "mean_absolute_difference_in_changes_between_members_as_percent_of_their_mean_size": 26.2}}}, {"quantity": "the energy of the whole removal from the bulk crystal, in eV", "methods_and_checks": ["A model of a step in thermal atomic layer etching. Materials and reagents are varied systematically, so this pair needn't be a known or workable etch. Each value is the energy of its equation's right side less the left, so a large positive one is a very unfavourable step. What isn't in square brackets is a gas. Each gas is the one written molecule, though some would condense or form dimers, as those of Al and Ga do strongly. Plane-wave PAW DFT, with no zero-point terms. Learned potentials proposed the structures, r²SCAN+rVV10 converged them, and any other method is a single point on those. RPBE has no dispersion term, so can put a state that dispersion binds, as it does a large adsorbed molecule, far too high. This sort of step hasn't been checked against measurements on surfaces."], "members": [{"member": "HCOO", "note": "[Rh's share of the crystal] + HCOOH → Rh(HCOO) + 0.5 H₂. Its own record lists a doubt.", "r²SCAN+rVV10": 4.65, "rev-vdW-DF2": 4.93, "RPBE": 4.05}, {"member": "acac", "note": "[Rh's share of the crystal] + Hacac → Rh(acac) + 0.5 H₂. In r²SCAN+rVV10 another spin of Rh(acac) lies within 0.3 eV, which the other methods didn't calculate and may prefer. Its own record lists a doubt.", "r²SCAN+rVV10": 4.23, "rev-vdW-DF2": 4.06, "RPBE": 3.47}, {"member": "hfac", "note": "[Rh's share of the crystal] + Hhfac → Rh(hfac) + 0.5 H₂. In r²SCAN+rVV10 another spin of Rh(hfac) lies within 0.3 eV, which the other methods didn't calculate and may prefer. Its own record lists a doubt.", "r²SCAN+rVV10": 4.0, "rev-vdW-DF2": 3.85, "RPBE": 3.27}], "agreement": {"margin": 0.03, "all methods but RPBE": {"on_each_member's_sign": {"agree": 3, "disagree": 0}, "on_each_pair's_order": {"agree": 3, "disagree": 0}}, "all methods": {"on_each_member's_sign": {"agree": 3, "disagree": 0}, "on_each_pair's_order": {"agree": 3, "disagree": 0}}, "rev-vdW-DF2 against r²SCAN+rVV10": {"on_each_member's_sign": {"agree": 3, "disagree": 0}, "on_each_pair's_order": {"agree": 3, "disagree": 0}, "mean_difference": -0.0133, "mean_absolute_difference_as_percent_of_the_mean_size": 4.7, "mean_absolute_difference_in_changes_between_members_as_percent_of_their_mean_size": 69.2}, "RPBE against r²SCAN+rVV10": {"on_each_member's_sign": {"agree": 3, "disagree": 0}, "on_each_pair's_order": {"agree": 3, "disagree": 0}, "mean_difference": -0.697, "mean_absolute_difference_as_percent_of_the_mean_size": 16.2, "mean_absolute_difference_in_changes_between_members_as_percent_of_their_mean_size": 24.6}}}]}